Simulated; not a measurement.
{"formula": "PdIn6Ga2O8", "space_group": "Fm-3m", "property": "orbital make-up of the electronic states", "method": {"name": "r²SCAN, with Löwdin's projections of the states", "program": "our DFT code", "known_error": "In our tests on 61 crystals, our DFT code and VASP agreed within 0.05 eV on a centre and 1 point on a share nine times in ten, but another choice of orbitals often changes a share by 10 to 60% of itself, and typically moves a centre by 0.1 eV, or by 0.3 for an early metal's d and 0.7 for a metal's p."}, "notes": ["Our DFT code projects the states on free atoms' orbitals, made orthogonal by Löwdin's method, and our own script averages over energy, so counts and shares are approximate.", "A shell's centre is the mean energy of the middle 80% of its filled states, over all its element's atoms, and its marks are the means around their 10% and 90% points. Its count includes its share of the bonds, so a formally empty shell has one too.", "What a shell has below the lowest energy that is counted, as in the 2s bands of N, O and F, is left out, so its count can be short.", "Energies are from the valence-band top, and states are counted down to −12 eV, or −17 for In 5s and Ga 4s. A shell may have gaps between its marks, so its centre is a mean and needn't be a level. Weight in a distant band can pull a mark far out, and the centre too.", "The shares of the highest filled and the lowest empty state are means over any states that are degenerate with them. Those within 0.3 eV can differ, since a flatter band nearby can outweigh that state.", "The rest of the states lies in shells that aren't named, such as most elements' outer s, or in no orbital, as between the atoms. Most metals' empty p shells aren't projected on, so their neighbours' counts and shares take in part of that weight.", "These states are calculated without spin–orbit coupling, which would split In 5p.", "The remaining notes are on the crystal's structure and ground state.", "The gap of an oxide of Zn, Cd, In or tetravalent Sn in r²SCAN is often half the real one."], "structure": {"cell": {"a": 10.011}, "sites": [["Pd", "4a", 0, 0, 0], ["In", "24e", 0.2525, 0, 0], ["Ga", "8c", 0.25, 0.25, 0.25], ["O", "32f", 0.3587, 0.3587, 0.3587]], "relaxed_in": "r²SCAN", "starting_structure": "a guess, made by putting other elements into another crystal's structure, and relaxing or resizing it with learned potentials"}, "values": {"filled_shells": {"Pd 4d": {"electrons_per_atom": 9.2, "centre_eV": -2.77, "lower_mark_eV": -3.9, "upper_mark_eV": -2.3}, "In 5s": {"electrons_per_atom": 0.9, "centre_eV": -4.13, "lower_mark_eV": -6.8, "upper_mark_eV": -0.1}, "In 5p": {"electrons_per_atom": 1.1, "centre_eV": -2.93, "lower_mark_eV": -5.8, "upper_mark_eV": -0.1}, "Ga 4s": {"electrons_per_atom": 0.5, "centre_eV": -6.76, "lower_mark_eV": -7.9, "upper_mark_eV": -5.3}, "Ga 4p": {"electrons_per_atom": 0.8, "centre_eV": -4.64, "lower_mark_eV": -6.5, "upper_mark_eV": -3.0}, "O 2p": {"electrons_per_atom": 4.9, "centre_eV": -3.76, "lower_mark_eV": -6.2, "upper_mark_eV": -1.9}}, "shares_within_0.3_eV_of_the_valence_band_top_percent": {"In 5p": 37, "O 2p": 33, "In 5s": 26, "the rest": 4}, "shares_within_0.3_eV_of_the_conduction_band_bottom_percent": {"In 5p": 38, "Ga 4s": 22, "In 5s": 11, "O 2p": 4, "the rest": 24}, "shares_of_the_highest_filled_state_percent": {"In 5p": 42, "O 2p": 30, "In 5s": 25, "the rest": 3}, "shares_of_the_lowest_empty_state_percent": {"In 5p": 39, "Ga 4s": 25, "In 5s": 10, "the rest": 26}}, "ground_state": {"method": "r²SCAN", "program": "our DFT code", "energy_above_hull_meV_per_atom": 0, "magnetic_order": "none"}, "run_times": {"this_property": ["Our DFT code, r²SCAN single point with density of states (17 atoms, 5×5×5 k-mesh, 10×10×10 k-mesh for the density of states): 9 s on 16 vCPUs (AMD EPYC)."]}}